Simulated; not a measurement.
{"formula": "ZrRuIn5", "space_group": "P4/mmm", "property": "Bader charges", "method": {"name": "r²SCAN, with Bader's analysis of the density", "program": "our DFT code", "known_error": "In our tests on over 100 crystals, our DFT code's and VASP's mean charges of an element differed by 0.01 e in the median, and by about 0.3 e at most, in perchlorates, where our DFT code's match a calculation with all the electrons."}, "notes": ["Sites are numbered by element in the order of the structure's list, and are given only where an element's atoms differ by 0.05 e or more.", "A Bader charge is not an oxidation state: in a salt it's usually smaller, and in an alloy it also counts how the atoms share the space.", "Our own script averages the atoms' charges, and gives any maximum of the density on a bond between two like atoms of a non-metal or metalloid to those atoms.", "Electrons between the atoms, as in an electride, count as an atom's unless the density has a maximum there."], "values": {"mean_charges_e": {"Zr": 1.21, "Ru": -0.88, "In": -0.07}, "charges_of_unlike_sites_e": {"In1": -0.48, "In2": 0.04}, "mean_basin_volumes_Å3": {"Zr": 17.6, "Ru": 20.8, "In": 22.6}}, "structure": {"cell": {"a": 4.532, "c": 7.373}, "sites": [["Zr", "1a", 0, 0, 0], ["Ru", "1b", 0, 0, 0.5], ["In", "1c", 0.5, 0.5, 0], ["In", "4i", 0, 0.5, 0.2973]], "relaxed_in": "r²SCAN", "starting_structure": "a guess, made by putting other elements into a known structure and scaling its cell"}, "ground_state": {"method": "r²SCAN", "program": "our DFT code", "energy_above_hull_meV_per_atom": 48, "magnetic_order": "none"}, "run_times": {"this_property": ["Our DFT code, r²SCAN single point with Bader charges (7 atoms, 576 k-points): 20 s on 4 vCPUs (AMD EPYC)."]}}